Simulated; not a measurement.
{"what": "One Ar atom of 50 eV hits α-cristobalite SiO₂(101) with 4.9 single silanols per nm², after adding 2.5 HCl per nm², along the normal, as an ion from a plasma would", "aimed_at": "a point 0.1 Å from the highest Si atom", "series": "Other records change one of the energy, the projectile, the angle, the aim and the surface.", "method": "Born–Oppenheimer dynamics on r²SCAN forces from plane-wave PAW DFT in VASP, at a cutoff of 400 eV, with the PAW files O_GW_new, Si_GW, H_GW, Cl_h and Ar_GW, the Γ point, Gaussian smearing of 0.08 eV and no dipole correction. Our script moved the atoms by velocity Verlet, with a varying time step. The slab was relaxed in r²SCAN, to forces of 0.04 eV/Å, and starts at rest, with no thermal or zero-point motion. The Ar arrives as a neutral atom with 50 eV far from the surface, and stands for an ion that has been neutralised on its way in. The atoms at the slab's back are on weak springs, with friction and a mass of at least 16 daltons, so that they take up the shock as a deep solid would. Atoms over 5.1 Å to the side of the first contact have a weaker friction, which takes up what would have spread sideways, unless the projectile has touched them or they're off their sites. Spin-polarised states are tried as atoms come loose. They're also tried every 70 steps while a bond is broken. If a trial's state is lower, and the atom or group that gains the moment is loose, that gets the difference back as motion, having been pulled back by too high a state. Otherwise the difference is lost. Whatever comes clear of the slab is taken out of the cell, and its energy is corrected for the rest of its way by calculating it and the slab apart. The run ends 60 fs after the last atom had 1 eV or was on its way out, or at a limit of time or steps. It goes on for up to 510 fs after the hardest collision while a halogen, or a projectile heavier than He, is driven in and most of the energy is potential, since it may then rebound. If a bond has changed, an atom other than H is over 2 Å from its place, or the slab has gained or lost an atom, it's then relaxed with its back held, which is a sudden quench.", "surface": "The slab was cut from the bulk crystal, with two sheets of tetrahedra. Its lowest layers are held at the bulk's places, and their cut bonds are capped with H. Its top was annealed with the learned potential PET-MAD-S 1.6, and r²SCAN+rVV10 then chose among several forms. The modified layer is the lowest of 8,147 structures that a search on learned potentials tried, of which r²SCAN+rVV10 in our DFT code relaxed and ranked the best. It needn't be the form that a plasma leaves. The cell is Si₃₂Cl₄O₆₄H₂₀, over 163 Å², and 11.4 Å thick. Here only 40 atoms count as its back, and the rest are free. Before the impact, as judged by distance, 2 of the cell's 4 Cl atoms are already bonded to the host (as 2 SiCl), and these molecules or ions lie loose on it: 2 H₃O and 2 Cl.", "known_errors": "This is one trajectory, and no yield or mean. The first collision changes smoothly with the aim and the energy, but what leaves and what damage stays can change wholly with a shift of a few tenths of an Å, as a real surface's vibrations would bring. The surface is undamaged, where one under a plasma is soon disordered. The electrons stay in their ground state, so an ion's neutralisation energy and any heating of the electrons are left out. Along the part of its path that lies no more than 1 Å outside the slab, Lindhard and Scharff's formula puts the projectile's loss to them at 2.8 eV (6% of its energy), which is only a rough guide for so slow an atom, and ignores the slab's gap, which should lessen it. The usual cells' sizes and frictions were tested with the learned potential NEP89 and a ZBL repulsion, on 780 impacts of Ar at 25 to 75 eV on 13 surfaces, against cells of about 800 to 1,500 atoms, which for the amorphous ones were wider but no deeper. The projectile's fate was the same in 97%, and the energy that it kept differed by a mean 0.4% of the impact's. Where either cell lost an atom off its top, both lost as many in about 70%. The counts of broken bonds differed by 28% of their mean. This sort of impact hasn't been checked against measurements.", "depths": "Depths count down from the host's top, which is the highest atom of its own elements in the slab at rest, outside any loose molecule, and are negative above that. Bonds are judged by distance.", "first_atoms_near_the_line_of_flight_in_r²SCAN": [{"atom": "H", "depth_Å": -0.45, "off_the_line_by_Å": 1.16, "bonded_to": "1 O", "its_shortest_bond_Å": 0.99, "Bader_charge_e": 0.69}, {"atom": "O", "depth_Å": 0.1, "off_the_line_by_Å": 0.81, "bonded_to": "1 Si and 1 H", "its_shortest_bond_Å": 0.99, "Bader_charge_e": -1.5}, {"atom": "Si", "depth_Å": 1.54, "off_the_line_by_Å": 0.1, "bonded_to": "4 O", "its_shortest_bond_Å": 1.61, "Bader_charge_e": 3.22}, {"atom": "O", "depth_Å": 1.49, "off_the_line_by_Å": 1.53, "bonded_to": "2 Si", "its_shortest_bond_Å": 1.61, "Bader_charge_e": -1.61}], "outcome_in_r²SCAN": "The Ar is reflected, and keeps 2.32 eV (4.6% of its energy). Nothing else leaves within 327 fs. The impact reaches the slab's back, so the slab wasn't relaxed.", "the_trajectory_in_r²SCAN": {"fs": 327, "steps": 321, "the_projectile's_greatest_depth_Å": 0.61, "its_closest_approaches_Å": {"Cl": 2.34, "H": 1.66, "O": 1.54, "Si": 1.67}, "what_came_clear": [{"what": "Ar", "through": "the top", "clear_after_fs": 263, "kinetic_energy_far_away_eV": 2.32, "degrees_from_the_normal": 43, "turned_by_degrees": 137, "cost_of_the_rest_of_its_way_when_taken_out_eV": 0.02}], "greatest_kinetic_energy_of_one_of_the_slab's_atoms_eV": {"Si": {"in_the_trajectory": 4.25, "from_a_head-on_collision_of_two_free_atoms": 48.48}, "O": {"in_the_trajectory": 17.99, "from_a_head-on_collision_of_two_free_atoms": 40.84}, "Cl": {"in_the_trajectory": 1.94, "from_a_head-on_collision_of_two_free_atoms": 49.82}, "H": {"in_the_trajectory": 2.36, "from_a_head-on_collision_of_two_free_atoms": 4.8}}, "where_the_energy_is_at_the_end_eV": {"the_motion_of_all_that_left": 2.32, "the_motion_of_all_that_stayed": 7.08, "potential_energy": 16.57, "taken_up_by_friction": 24.52, "lost_by_the_total's_error": -0.49}, "some_steps": {"columns": ["fs", "the projectile's depth, Å", "its kinetic energy, eV", "its nearest atom, Å", "the slab's kinetic energy, eV", "the potential energy, eV"], "rows": [[0.8, -3.85, 50.01, "H 3.59", 0.0, -0.01], [5.0, -3.2, 49.97, "H 2.98", 0.0, 0.02], [9.2, -2.55, 49.73, "H 2.40", 0.0, 0.25], [13.4, -1.9, 48.18, "H 1.89", 0.04, 1.73], [17.6, -1.27, 40.65, "H 1.66", 1.29, 8.01], [20.3, -0.92, 32.62, "O 1.54", 5.19, 12.18], [22.9, -0.62, 26.76, "O 1.60", 11.96, 11.24], [28.7, -0.05, 20.41, "Si 1.80", 21.5, 8.02], [75.3, 0.31, 4.8, "O 2.82", 15.18, 28.92], [126.3, -0.69, 2.36, "O 3.19", 13.78, 27.27], [180.5, -2.04, 2.36, "H 2.81", 13.04, 22.58], [254.9, -3.89, 2.34, "H 3.53", 8.06, 20.73], [295.2, null, null, null, 8.6, 17.16]]}}, "the_hardest_collision": {"about": "The step with the greatest force on the projectile, before anything had left. Its potential energy counts from the slab at rest and the projectile far away, and is a single point in each method on r²SCAN's structures.", "fs": 20.3, "depth_Å": -0.92, "nearest_atom": "O", "distance_Å": 1.54, "r²SCAN_force_eV_per_Å": 33.7, "the_projectile's_kinetic_energy_eV": 32.62, "potential_energy_eV": {"r²SCAN": 12.18, "r²SCAN+rVV10": 12.04, "PBEsol": 11.5, "RPBE": 12.47}, "the_methods'_spread": "0.97 eV, which is 2% of the impact's energy"}, "starting_structure": {"about": "36 atoms at and beneath the first contact, relaxed in r²SCAN. All places are in Cartesian Å, with x and y from the aim, and z from the host's top. The line of flight crosses x = y = 0 at z = -1.54.", "cell": [[-2.052, 12.692, 0.0], [-12.857, 0.0, 0.0], [0.0, 0.0, 25.4]], "r²SCAN_gap_on_these_k-points_eV": 5.57, "atoms": ["H 0.99 -4.32 2.10", "Cl 1.30 -2.55 1.51", "H 2.82 -3.38 0.51", "H 0.11 -1.15 0.45", "H 0.18 -3.74 -0.01", "H -4.15 1.42 -0.02", "Cl 1.35 5.12 -0.06", "O -3.97 2.37 -0.08", "O 3.50 -3.83 -0.08", "O -0.52 -0.62 -0.10", "H -2.76 -0.98 -0.14", "O -0.15 -4.61 -0.35", "O -3.66 -1.02 -0.51", "O 1.23 0.91 -1.49", "O -2.47 3.99 -1.51", "Si -0.09 -0.03 -1.54", "Si -3.78 3.03 -1.54", "Si 3.70 -3.16 -1.56", "O 2.39 -2.29 -1.94", "Si -3.82 -1.70 -1.98", "O -1.37 0.85 -2.00", "Si 1.43 4.55 -2.01", "O -2.97 -3.08 -2.09", "O 2.36 3.23 -2.11", "O 3.67 1.01 -2.49", "O -0.04 4.16 -2.52", "Si 2.19 1.67 -2.53", "O 0.13 -1.20 -2.66", "O -3.66 1.90 -2.71", "O 0.43 -3.83 -2.88", "Si 1.16 -2.39 -3.01", "Si -2.57 0.77 -3.09", "O -3.27 -0.69 -3.12", "O 1.59 1.52 -4.03", "O 1.72 -2.19 -4.51", "O -1.98 1.06 -4.56"]}, "run_times": ["r²SCAN relaxation in VASP (120 atoms): 1,987 s on 32 vCPUs (AMD EPYC).", "single points of a free atom or molecule in VASP, in several spin states (r²SCAN) (1 atoms): 32 s on 16 vCPUs (AMD EPYC).", "a leg of a r²SCAN trajectory in VASP, 3 runs (121 atoms): 1,419 to 7,359 s each on 32 vCPUs (AMD EPYC).", "single points in VASP (r²SCAN, r²SCAN+rVV10, PBEsol, RPBE), 2 runs (120 to 121 atoms): 226 to 278 s each on 32 vCPUs (Intel Xeon).", "single points of a free atom or molecule in VASP, in several spin states (r²SCAN, r²SCAN+rVV10, PBEsol, RPBE) (1 atoms): 54 s on 16 vCPUs (AMD EPYC).", "r²SCAN single point in VASP, with Bader's charges by critic2 (120 atoms): 236 s on 32 vCPUs (AMD EPYC)."]}